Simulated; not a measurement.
{"material": "P6₃mc InN(11-20) on P-4m2 Ga₂AsP(100) [zincblende (110)]", "family": "junctions of semiconductors and insulators", "design": {"substrate": "Ga2AsP", "film": "InN", "fit": 1}, "method": "One abrupt interface between two stoichiometric slabs in vacuum, at 0 K, with the film strained to the substrate. Indices are on the axes of each space group's standard setting. Each crystal was relaxed beforehand in r²SCAN+rVV10 in VASP. The learned potential PET-MAD ranked its faces and endings, and with D3 chose the arrangement, and but for magnetic metals and some other magnets set the film's thinning and inner displacements and each slab's far face, which DFT holds as they are. r²SCAN+rVV10 in our DFT code (PAW, 480 eV, dipole correction) relaxed up to 6 Å on each side of the interface, and the same atoms of each slab alone, for up to three pairs of endings. The values are those of the pair with the highest work of separation less the cost of its two cuts, which is the potential's less what the bare slabs gain in DFT. Band edges are those of the unstrained bulk crystals in HSE06, plus any spin–orbit shift from r²SCAN in VASP, lined up by the atoms' potentials in each slab's middle, and followed to the interface along any field there.", "check_against_measurements": {"summary": "The valence offsets were compared with published measurements on 103 pairs, whatever face was measured, and the conduction offsets on 40, many of them derived from measured gaps. They were 0.91 and 0.93 eV off (root mean square). Half of the valence offsets were within 0.38 eV, but 19 missed by over 1 eV, and the worst by 3.9 eV. Sorted afterwards, those with a face that is said to be made neutral by a partly filled plane, or with a warning of a field, did no better than predicting no change, and those with a gap of over 6 eV were about 1.2 eV off. The work and the dipole are unchecked. About a fifth of the library was added after this comparison: most of its magnets, ordered alloys and semimetals, every crystal of over 24 atoms, and those with Pr, Nd or a noble gas.", "properties": {"valence offset": {"bar": "missed, with a mean error in a change of 0.92 eV, against a bar of 0.35 and 1.76 for predicting no change", "least_change_taken_as_resolved": "0.95 eV"}, "conduction offset": {"bar": "missed, with a mean error in a change of 0.70 eV, against a bar of 0.35 and 1.42 for predicting no change", "least_change_taken_as_resolved": "0.95 eV"}}}, "warnings": ["Under this face, Ga₂AsP's ordered cell has planes with unlike shares of As and P, where a random alloy's are alike. So its bare levels and the values belong to this ordering and ending, and needn't be the alloy's.", "Ga₂AsP is a small ordered cell, which stands for a crystal whose mixed atoms are usually disordered. Its gap and band edges may differ from a random one's by a few tenths of an eV.", "Nothing tests how far the two crystals would react in time, or whether this interface could be grown. Other faces, endings or oxygen contents can give very different values."], "caution": "Some of these results are doubtful; see the notes after them.", "substrate": {"formula": "Ga2AsP", "space_group": "P-4m2", "lattice_lengths_A": [3.912, 3.912, 5.561], "face": "(100)", "cells_in_the_ending": 1, "outer_planes_before_relaxing": "GaP, GaAs at 2.0 Å", "on_the_relaxed_bare_face": "each element's outermost atom lies at a depth of 0.0 Å for P, 0.5 Å for Ga and 2.1 Å for As", "hse06_gap_eV": 1.76, "r2scan_rvv10_gap_without_spin_orbit_coupling_eV": 1.45, "spin_orbit_coupling_included": true, "bare_ionisation_energy_eV": 5.4, "bare_electron_affinity_eV": 3.64}, "film": {"formula": "InN", "space_group": "P6_3mc", "lattice_lengths_A": [3.54, 3.54, 5.723], "face": "(11-20)", "cells_in_the_ending": 1, "outer_planes_before_relaxing": "In₂N₂, In₂N₂ at 1.8 Å", "on_the_relaxed_bare_face": "each element's outermost atom lies at a depth of 0.0 Å for N and 0.2 Å for In", "note": "The lattice lengths are the unstrained crystal's, and the bare levels the strained film's.", "hse06_gap_eV": 0.68, "r2scan_rvv10_gap_without_spin_orbit_coupling_eV": 0.04, "spin_orbit_coupling_included": true, "bare_ionisation_energy_eV": 5.84, "bare_electron_affinity_eV": 5.16}, "fit": "2 cells of InN(11-20) on 3 of Ga₂AsP(100), with [0001] along [001], in 65.3 Å² and 176 atoms; the film is strained by −2.8% and −4.3% in the plane and +3.8% along its normal", "values": {"valence_offset_eV": -0.87, "conduction_offset_eV": -1.95, "work_of_separation_J_per_m2": 1.3, "shortest_distance_across_A": 1.77, "interface_dipole_eV": -0.43, "alignment": "a broken gap (type III), with the lower conduction edge in InN and the higher valence edge in Ga₂AsP"}, "standard_errors": {"valence_offset_eV": 0.2, "conduction_offset_eV": 0.2, "interface_dipole_eV": 0.2}, "definitions": {"valence_offset_eV": "The film's valence edge less the substrate's.", "conduction_offset_eV": "The film's conduction edge less the substrate's.", "work_of_separation_J_per_m2": "The energy to part the interface into two relaxed slabs, with the film still strained.", "shortest_distance_across_A": "The shortest distance between an atom of the substrate and one of the film.", "interface_dipole_eV": "How far joining raises the film's levels against the substrate's, from where a common vacuum level puts them.", "standard_errors": "Rough allowances for tied endings, a field in a slab, charge in r²SCAN's bands or a semimetal's gap on the k-mesh. They aren't statistical, and leave out the method's own error."}, "search": ["the learned potential PET-MAD, with D3's dispersion, relaxed 32 placings of 2 pairs of endings, and has a work of separation of 1.27 J/m² for this one", "Ga₂AsP ends, before relaxing and in one cell of its face, in GaP, GaAs at 2.0 Å", "InN ends, before relaxing and in one cell of its face, in In₂N₂, In₂N₂ at 1.8 Å", "Ga₂AsP's indices are on its ordered cell's axes, and its (100) is the (110) face of its parent zincblende"], "other_endings": ["in the same DFT with Ga₂AsP ending in GaAs, GaP at 2.0 Å, which ranks 0.24 J/m² behind: valence offset −0.74 eV, conduction offset −1.82 eV, dipole −0.29 eV and work of separation 1.07 J/m², with a bare ionisation energy of 5.39 eV for Ga₂AsP and N–Ga nearest across (its joined cell's furthest atom, of Ga, moved 0.46 Å; less sure, for charge in r²SCAN's own bands)"], "bonding": "shortest distance across 1.77 Å (N–P, the film's atom first); contacts within 1.17 times their covalent radii and 0.7 Å of both atoms' shortest: N–P 1.5 per nm² at 1.77 Å, N–Ga 3.1 per nm² at 1.93–1.99 Å, In–Ga 1.5 per nm² at 2.50 Å, In–P 3.1 per nm² at 2.53 Å", "structure": {"cell_A": [[0.0, 5.561, 0.0], [-11.737, 0.0, 0.0], [0.0, 0.0, 60.48]], "symbols": "Ga As Ga P Ga As Ga P Ga As Ga P Ga As Ga P Ga As Ga P Ga As Ga P Ga As Ga P Ga As Ga P Ga As Ga P Ga As Ga P Ga As Ga P Ga As Ga P Ga As Ga P Ga As Ga P Ga As Ga P Ga As Ga P Ga As Ga P Ga As Ga P In In N N In In N N In In N N In In N N In In N N In In N N In In N N In In N N In In N N In In N N In In N N In In N N In In N N In In N N In In N N In In N N In In N N In In N N In In N N In In N N In In N N In In N N In In N N In In N N In In N N In In N N", "substrate_atoms": 72, "positions_from_the_learned_potential_A": [[-5.87, 4.55, 8.03], [-7.82, 0.17, 7.3], [-7.82, 1.43, 9.42], [-5.86, 2.78, 9.56], [-5.86, 4.15, 11.51], [-7.82, 0.04, 11.46], [-7.82, 1.44, 13.44], [-5.87, 2.78, 13.44], [-5.87, 4.12, 15.4], [-7.82, 0.0, 15.4], [-7.82, 1.44, 17.35], [-5.87, 2.78, 17.35], [-5.87, 4.12, 19.31], [-7.82, 0.0, 19.31], [-7.82, 1.44, 21.27], [-5.87, 2.78, 21.27], [-5.87, 4.12, 23.22], [-7.82, 0.0, 23.22], [-7.8, 1.41, 25.23], [-5.88, 2.77, 25.22], [-5.92, 3.94, 27.29], [-7.75, 5.54, 27.27], [-8.17, 1.24, 29.33], [-5.83, 2.57, 29.43], [-1.96, 4.55, 8.03], [-3.91, 0.17, 7.3], [-3.91, 1.43, 9.42], [-1.95, 2.78, 9.56], [-1.95, 4.15, 11.51], [-3.91, 0.04, 11.46], [-3.91, 1.44, 13.44], [-1.96, 2.78, 13.44], [-1.96, 4.12, 15.4], [-3.91, 0.0, 15.4], [-3.91, 1.44, 17.35], [-1.96, 2.78, 17.35], [-1.96, 4.12, 19.31], [-3.91, 0.0, 19.31], [-3.91, 1.44, 21.27], [-1.96, 2.78, 21.27], [-1.96, 4.12, 23.22], [-3.91, 0.0, 23.22], [-3.95, 1.4, 25.21], [-1.98, 2.75, 25.13], [-1.92, 4.2, 26.96], [-3.98, 5.42, 27.14], [-3.61, 1.25, 29.02], [-2.0, 2.91, 28.89], [-9.78, 4.55, 8.03], [-11.74, 0.17, 7.3], [-11.73, 1.43, 9.42], [-9.78, 2.78, 9.56], [-9.78, 4.15, 11.51], [-11.73, 0.04, 11.46], [0.0, 1.44, 13.44], [-9.78, 2.78, 13.44], [-9.78, 4.12, 15.4], [0.0, 0.0, 15.4], [0.0, 1.44, 17.35], [-9.78, 2.78, 17.35], [-9.78, 4.12, 19.31], [0.0, 0.0, 19.31], [0.0, 1.44, 21.27], [-9.78, 2.78, 21.27], [-9.78, 4.12, 23.22], [0.0, 0.0, 23.22], [-11.73, 1.46, 25.15], [-9.76, 2.78, 25.12], [-9.79, 4.27, 26.95], [-0.02, 0.1, 27.12], [-0.01, 1.7, 29.05], [-9.73, 2.85, 28.72], [-3.55, 2.89, 52.94], [-5.2, 0.11, 52.94], [-3.27, 0.87, 53.18], [-5.47, 3.65, 53.18], [-6.32, 3.04, 51.32], [-2.43, 0.26, 51.32], [-6.27, 0.9, 51.28], [-2.48, 3.68, 51.27], [-3.38, 3.03, 49.43], [-5.37, 0.25, 49.43], [-3.33, 0.89, 49.46], [-5.41, 3.67, 49.46], [-6.3, 3.04, 47.62], [-2.45, 0.26, 47.62], [-6.28, 0.9, 47.62], [-2.46, 3.68, 47.62], [-3.36, 3.04, 45.78], [-5.38, 0.26, 45.78], [-3.34, 0.9, 45.78], [-5.4, 3.68, 45.78], [-6.3, 3.04, 43.94], [-2.45, 0.26, 43.94], [-6.28, 0.9, 43.94], [-2.46, 3.68, 43.94], [-3.36, 3.04, 42.1], [-5.38, 0.26, 42.1], [-3.34, 0.9, 42.1], [-5.4, 3.68, 42.1], [-6.3, 3.04, 40.27], [-2.45, 0.26, 40.27], [-6.28, 0.9, 40.27], [-2.46, 3.68, 40.27], [-3.36, 3.04, 38.43], [-5.38, 0.26, 38.43], [-3.34, 0.9, 38.43], [-5.4, 3.68, 38.43], [-6.3, 3.04, 36.59], [-2.45, 0.26, 36.59], [-6.28, 0.9, 36.59], [-2.46, 3.68, 36.59], [-3.4, 3.03, 34.8], [-5.37, 0.24, 34.78], [-3.35, 0.89, 34.73], [-5.43, 3.66, 34.71], [-6.28, 2.98, 32.87], [-2.44, 0.31, 32.87], [-6.24, 0.84, 32.89], [-2.54, 3.73, 32.98], [-3.17, 3.12, 31.11], [-5.45, 0.19, 31.05], [-3.44, 0.88, 30.96], [-5.4, 3.56, 30.8], [-9.41, 2.89, 52.94], [-11.07, 0.11, 52.94], [-9.14, 0.87, 53.18], [-11.34, 3.65, 53.18], [-0.45, 3.04, 51.32], [-8.29, 0.26, 51.32], [-0.4, 0.9, 51.28], [-8.34, 3.68, 51.27], [-9.24, 3.03, 49.43], [-11.24, 0.25, 49.43], [-9.2, 0.89, 49.46], [-11.28, 3.67, 49.46], [-0.43, 3.04, 47.62], [-8.31, 0.26, 47.62], [-0.41, 0.9, 47.62], [-8.33, 3.68, 47.62], [-9.23, 3.04, 45.78], [-11.25, 0.26, 45.78], [-9.21, 0.9, 45.78], [-11.27, 3.68, 45.78], [-0.43, 3.04, 43.94], [-8.31, 0.26, 43.94], [-0.41, 0.9, 43.94], [-8.33, 3.68, 43.94], [-9.23, 3.04, 42.1], [-11.25, 0.26, 42.1], [-9.21, 0.9, 42.1], [-11.27, 3.68, 42.1], [-0.43, 3.04, 40.27], [-8.31, 0.26, 40.27], [-0.41, 0.9, 40.27], [-8.33, 3.68, 40.27], [-9.23, 3.04, 38.43], [-11.25, 0.26, 38.43], [-9.21, 0.9, 38.43], [-11.27, 3.68, 38.43], [-0.43, 3.04, 36.59], [-8.31, 0.26, 36.59], [-0.41, 0.9, 36.59], [-8.33, 3.68, 36.59], [-9.21, 3.04, 34.76], [-11.24, 0.27, 34.77], [-9.19, 0.9, 34.73], [-11.23, 3.7, 34.83], [-0.47, 3.07, 33.06], [-8.3, 0.25, 32.92], [-0.42, 0.94, 32.96], [-8.27, 3.67, 32.91], [-9.43, 3.1, 31.22], [-11.28, 0.26, 31.06], [-9.02, 0.9, 31.03], [-11.37, 3.78, 31.33]], "relaxed_positions_A": [[-5.87, 4.55, 8.03], [-7.82, 0.17, 7.3], [-7.82, 1.43, 9.42], [-5.86, 2.78, 9.56], [-5.86, 4.15, 11.51], [-7.82, 0.04, 11.46], [-7.82, 1.44, 13.44], [-5.87, 2.78, 13.44], [-5.87, 4.12, 15.4], [-7.82, 0.0, 15.4], [-7.82, 1.44, 17.35], [-5.87, 2.78, 17.35], [-5.87, 4.12, 19.31], [-7.82, 0.0, 19.31], [-7.82, 1.44, 21.27], [-5.87, 2.78, 21.27], [-5.87, 4.12, 23.22], [-7.82, 0.0, 23.22], [-7.8, 1.42, 25.23], [-5.87, 2.77, 25.22], [-5.91, 3.93, 27.29], [-7.73, 5.55, 27.26], [-8.15, 1.25, 29.33], [-5.84, 2.57, 29.42], [-1.96, 4.55, 8.03], [-3.91, 0.17, 7.3], [-3.91, 1.43, 9.42], [-1.95, 2.78, 9.56], [-1.95, 4.15, 11.51], [-3.91, 0.04, 11.46], [-3.91, 1.44, 13.44], [-1.96, 2.78, 13.44], [-1.96, 4.12, 15.4], [-3.91, 0.0, 15.4], [-3.91, 1.44, 17.35], [-1.96, 2.78, 17.35], [-1.96, 4.12, 19.31], [-3.91, 0.0, 19.31], [-3.91, 1.44, 21.27], [-1.96, 2.78, 21.27], [-1.96, 4.12, 23.22], [-3.91, 0.0, 23.22], [-3.94, 1.42, 25.2], [-1.97, 2.76, 25.14], [-1.92, 4.21, 26.98], [-3.98, 5.43, 27.13], [-3.6, 1.26, 29.03], [-1.99, 2.92, 28.91], [-9.78, 4.55, 8.03], [-11.74, 0.17, 7.3], [-11.73, 1.43, 9.42], [-9.78, 2.78, 9.56], [-9.78, 4.15, 11.51], [-11.73, 0.04, 11.46], [0.0, 1.44, 13.44], [-9.78, 2.78, 13.44], [-9.78, 4.12, 15.4], [0.0, 0.0, 15.4], [0.0, 1.44, 17.35], [-9.78, 2.78, 17.35], [-9.78, 4.12, 19.31], [0.0, 0.0, 19.31], [0.0, 1.44, 21.27], [-9.78, 2.78, 21.27], [-9.78, 4.12, 23.22], [0.0, 0.0, 23.22], [-11.73, 1.46, 25.16], [-9.76, 2.79, 25.13], [-9.78, 4.28, 26.96], [-0.01, 0.12, 27.13], [-0.0, 1.69, 29.09], [-9.73, 2.86, 28.73], [-3.56, 2.88, 52.96], [-5.21, 0.1, 52.96], [-3.29, 0.85, 53.21], [-5.48, 3.63, 53.21], [-6.33, 3.03, 51.34], [-2.44, 0.25, 51.34], [-6.28, 0.89, 51.3], [-2.49, 3.67, 51.3], [-3.39, 3.02, 49.46], [-5.38, 0.24, 49.46], [-3.35, 0.88, 49.49], [-5.42, 3.66, 49.49], [-6.31, 3.03, 47.64], [-2.46, 0.25, 47.64], [-6.29, 0.89, 47.64], [-2.48, 3.67, 47.64], [-3.38, 3.03, 45.81], [-5.39, 0.25, 45.81], [-3.36, 0.89, 45.81], [-5.41, 3.67, 45.81], [-6.31, 3.03, 43.97], [-2.46, 0.25, 43.97], [-6.29, 0.89, 43.97], [-2.48, 3.67, 43.97], [-3.38, 3.03, 42.13], [-5.39, 0.25, 42.13], [-3.36, 0.89, 42.13], [-5.41, 3.67, 42.13], [-6.31, 3.03, 40.3], [-2.46, 0.25, 40.3], [-6.29, 0.89, 40.3], [-2.48, 3.67, 40.3], [-3.38, 3.03, 38.46], [-5.39, 0.25, 38.46], [-3.36, 0.89, 38.46], [-5.41, 3.67, 38.46], [-6.31, 3.03, 36.62], [-2.46, 0.25, 36.62], [-6.29, 0.89, 36.62], [-2.48, 3.67, 36.62], [-3.42, 3.02, 34.82], [-5.38, 0.23, 34.79], [-3.35, 0.88, 34.76], [-5.45, 3.65, 34.74], [-6.28, 2.98, 32.88], [-2.45, 0.31, 32.88], [-6.24, 0.84, 32.92], [-2.57, 3.73, 33.0], [-3.21, 3.14, 31.12], [-5.47, 0.18, 31.07], [-3.46, 0.88, 30.99], [-5.42, 3.58, 30.81], [-9.43, 2.88, 52.96], [-11.08, 0.1, 52.96], [-9.16, 0.85, 53.21], [-11.35, 3.63, 53.21], [-0.46, 3.03, 51.34], [-8.31, 0.25, 51.34], [-0.42, 0.89, 51.3], [-8.36, 3.67, 51.3], [-9.26, 3.02, 49.46], [-11.25, 0.24, 49.46], [-9.21, 0.88, 49.49], [-11.29, 3.66, 49.49], [-0.44, 3.03, 47.64], [-8.33, 0.25, 47.64], [-0.42, 0.89, 47.64], [-8.35, 3.67, 47.64], [-9.25, 3.03, 45.81], [-11.26, 0.25, 45.81], [-9.22, 0.89, 45.81], [-11.28, 3.67, 45.81], [-0.44, 3.03, 43.97], [-8.33, 0.25, 43.97], [-0.42, 0.89, 43.97], [-8.35, 3.67, 43.97], [-9.25, 3.03, 42.13], [-11.26, 0.25, 42.13], [-9.22, 0.89, 42.13], [-11.28, 3.67, 42.13], [-0.44, 3.03, 40.3], [-8.33, 0.25, 40.3], [-0.42, 0.89, 40.3], [-8.35, 3.67, 40.3], [-9.25, 3.03, 38.46], [-11.26, 0.25, 38.46], [-9.22, 0.89, 38.46], [-11.28, 3.67, 38.46], [-0.44, 3.03, 36.62], [-8.33, 0.25, 36.62], [-0.42, 0.89, 36.62], [-8.35, 3.67, 36.62], [-9.22, 3.04, 34.77], [-11.25, 0.26, 34.79], [-9.2, 0.89, 34.76], [-11.24, 3.69, 34.87], [-0.5, 3.06, 33.08], [-8.31, 0.24, 32.93], [-0.44, 0.94, 33.0], [-8.27, 3.66, 32.94], [-9.42, 3.09, 31.23], [-11.27, 0.26, 31.09], [-8.99, 0.89, 31.04], [-11.34, 3.79, 31.41]], "largest_force_eV_per_A": 0.029}, "notes_on_the_results": {"warnings": ["r²SCAN all but closes InN's gap, so its edges are less sure.", "In r²SCAN's narrower gaps the two crystals' bands overlap, so charge that passes between them may make the offsets too small."]}, "run_times": ["structure search with the learned potential PET-MAD and D3 (176 atoms): 284 s on 16 vCPUs (AMD EPYC).", "r²SCAN+rVV10 potentials and edges of a bulk crystal in our DFT code, 2 runs (4 atoms): 4 to 7 s each on 16 vCPUs (AMD EPYC, Intel Xeon).", "HSE06 band edges of a bulk crystal in our DFT code, 2 runs (4 atoms): 6 s each on 16 vCPUs (AMD EPYC).", "r²SCAN+rVV10 relaxation of a slab in our DFT code, 5 runs (72 to 176 atoms): 29 to 567 s each on 16 vCPUs (AMD EPYC).", "r²SCAN+rVV10 single point of a slab in our DFT code, 5 runs (72 to 176 atoms): 33 to 570 s each on 16 vCPUs (AMD EPYC, Intel Xeon)."]}